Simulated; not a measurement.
{"formula": "Ag4BiP10", "space_group": "R3m", "property": "Bader charges", "method": {"name": "r²SCAN, with Bader's analysis of the density", "program": "our DFT code", "known_error": "In our tests on over 100 crystals, our DFT code's and VASP's mean charges of an element differed by 0.01 e in the median, and by about 0.3 e at most, in perchlorates, where our DFT code's match a calculation with all the electrons."}, "notes": ["Sites are numbered by element in the order of the structure's list, and are given only where an element's atoms differ by 0.05 e or more.", "A Bader charge is not an oxidation state: in a salt it's usually smaller, and in an alloy it also counts how the atoms share the space.", "Our own script averages the atoms' charges, and gives any maximum of the density on a bond between two like atoms of a non-metal or metalloid to those atoms.", "Electrons between the atoms, as in an electride, count as an atom's unless the density has a maximum there.", "The values leave out spin–orbit coupling."], "structure": {"cell": {"a": 7.589, "c": 18.861}, "sites": [["Ag", "3a", 0, 0, 0], ["Ag", "9b", 0.144, 0.856, 0.4624], ["Bi", "3a", 0, 0, 0.5866], ["P", "3a", 0, 0, 0.1318], ["P", "9b", 0.15, 0.85, 0.3302], ["P", "9b", 0.176, 0.824, 0.8357], ["P", "9b", 0.1758, 0.8242, 0.9517]], "relaxed_in": "r²SCAN", "starting_structure": "a guess, made by putting other elements into another crystal's structure, and relaxing or resizing it with learned potentials"}, "values": {"mean_charges_e": {"Ag": 0.14, "Bi": 0.61, "P": -0.12}, "charges_of_unlike_sites_e": {"Ag1": 0.19, "Ag2": 0.13, "P1": -0.08, "P2": -0.16, "P3": -0.13, "P4": -0.08}, "mean_basin_volumes_Å3": {"Ag": 21.8, "Bi": 27.0, "P": 19.9}}, "ground_state": {"method": "r²SCAN", "program": "our DFT code", "energy_above_hull_meV_per_atom": 33, "magnetic_order": "none"}, "run_times": {"this_property": ["Our DFT code, r²SCAN single point with Bader charges (15 atoms, 7×7×7 k-mesh): 17 s on 16 vCPUs (AMD EPYC)."]}}